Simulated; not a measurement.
{"series": "Ordered monolayers: R = octadecyl; bare MgO(100); 4.55 molecules per nm²", "what_changes": "the head", "about": "These values are gathered from the members' own records, and the series may have further members that aren't given here. A pair of members is compared in the methods that have both. The methods disagree on it if two put it in opposite orders, each by more than any stated margin, and it's otherwise too close to tell if one is within that margin. Signs are counted likewise. A percentage is null where the mean size is within the margin. Agreement between methods doesn't show that they're right.", "quantities": [{"quantity": "the energy of the equation, per molecule, in eV", "methods_and_checks": ["Plane-wave PAW DFT in VASP 6.6.1, at 0 K with no vibrations. rev-vdW-DF2 relaxed the structures, and r²SCAN+rVV10, optB88-vdW and BEEF-vdW are single points on those. These calculations missed our marks against measured monolayers, as their changes of work function are off by 69 to 87%, mostly too negative, and their energies are unchecked. A second, harder search of 55 random layers found a packing over 0.1 eV lower for 3 of them, by up to 0.3 eV (16%). It moved their changes of work function, which depend strongly on the packing, by about 0.14 eV (12%) on average, and by up to 1.6 eV."], "members": [{"member": "R–NH₂ → RNH₂*", "rev-vdW-DF2": -2.11, "r²SCAN+rVV10": -2.23, "optB88-vdW": -2.81, "BEEF-vdW": -1.58}, {"member": "R–OH → RO* + H*", "note": "Protons moved as it relaxed. In each cell the molecules have given 1 to the face, where by the equation they give 2. The values are of the relaxed structure.", "rev-vdW-DF2": -2.27, "r²SCAN+rVV10": -2.39, "optB88-vdW": -2.96, "BEEF-vdW": -1.71}, {"member": "R–SH → RS* + H*", "note": "Protons moved as it relaxed. In each cell the molecules have given 1 to the face, where by the equation they give 2. The values are of the relaxed structure.", "rev-vdW-DF2": -2.0, "r²SCAN+rVV10": -2.14, "optB88-vdW": -2.69, "BEEF-vdW": -1.36}, {"member": "R–SO₃H → RSO₃* + H*", "rev-vdW-DF2": -3.44, "r²SCAN+rVV10": -3.76, "optB88-vdW": -4.25, "BEEF-vdW": -2.74}], "agreement": {"margin": 0.1, "all methods": {"on_each_member's_sign": {"agree": 4, "disagree": 0}, "on_each_pair's_order": {"agree": 5, "disagree": 0, "too_close_to_tell": 1}}, "r²SCAN+rVV10 against rev-vdW-DF2": {"on_each_member's_sign": {"agree": 4, "disagree": 0}, "on_each_pair's_order": {"agree": 5, "disagree": 0, "too_close_to_tell": 1}, "mean_difference": -0.175, "mean_absolute_difference_as_percent_of_the_mean_size": 7.1, "mean_absolute_difference_in_changes_between_members_as_percent_of_their_mean_size": 13.8}, "optB88-vdW against rev-vdW-DF2": {"on_each_member's_sign": {"agree": 4, "disagree": 0}, "on_each_pair's_order": {"agree": 6, "disagree": 0}, "mean_difference": -0.723, "mean_absolute_difference_as_percent_of_the_mean_size": 29.4, "mean_absolute_difference_in_changes_between_members_as_percent_of_their_mean_size": 8.3}, "BEEF-vdW against rev-vdW-DF2": {"on_each_member's_sign": {"agree": 4, "disagree": 0}, "on_each_pair's_order": {"agree": 6, "disagree": 0}, "mean_difference": 0.607, "mean_absolute_difference_as_percent_of_the_mean_size": 24.7, "mean_absolute_difference_in_changes_between_members_as_percent_of_their_mean_size": 13.2}}}, {"quantity": "the change of work function, in eV", "methods_and_checks": ["Plane-wave PAW DFT in VASP 6.6.1, at 0 K with no vibrations. rev-vdW-DF2 relaxed the structures, and r²SCAN+rVV10, optB88-vdW and BEEF-vdW are single points on those. These calculations missed our marks against measured monolayers, as their changes of work function are off by 69 to 87%, mostly too negative, and their energies are unchecked. A second, harder search of 55 random layers found a packing over 0.1 eV lower for 3 of them, by up to 0.3 eV (16%). It moved their changes of work function, which depend strongly on the packing, by about 0.14 eV (12%) on average, and by up to 1.6 eV."], "members": [{"member": "R–NH₂ → RNH₂*", "rev-vdW-DF2": -1.51, "r²SCAN+rVV10": -1.52, "optB88-vdW": -1.53, "BEEF-vdW": -1.5}, {"member": "R–OH → RO* + H*", "note": "Protons moved as it relaxed. In each cell the molecules have given 1 to the face, where by the equation they give 2. The values are of the relaxed structure.", "rev-vdW-DF2": 0.01, "r²SCAN+rVV10": 0.08, "optB88-vdW": 0.01, "BEEF-vdW": 0.08}, {"member": "R–SH → RS* + H*", "note": "Protons moved as it relaxed. In each cell the molecules have given 1 to the face, where by the equation they give 2. The values are of the relaxed structure.", "rev-vdW-DF2": 0.62, "r²SCAN+rVV10": 0.66, "optB88-vdW": 0.64, "BEEF-vdW": 0.72}, {"member": "R–SO₃H → RSO₃* + H*", "rev-vdW-DF2": 1.28, "r²SCAN+rVV10": 1.43, "optB88-vdW": 1.3, "BEEF-vdW": 1.42}], "agreement": {"margin": 0.3, "all methods": {"on_each_member's_sign": {"agree": 3, "disagree": 0, "too_close_to_tell": 1}, "on_each_pair's_order": {"agree": 6, "disagree": 0}}, "r²SCAN+rVV10 against rev-vdW-DF2": {"on_each_member's_sign": {"agree": 3, "disagree": 0, "too_close_to_tell": 1}, "on_each_pair's_order": {"agree": 6, "disagree": 0}, "mean_difference": 0.0625, "mean_absolute_difference_as_percent_of_the_mean_size": 7.9, "mean_absolute_difference_in_changes_between_members_as_percent_of_their_mean_size": 5.7}, "optB88-vdW against rev-vdW-DF2": {"on_each_member's_sign": {"agree": 3, "disagree": 0, "too_close_to_tell": 1}, "on_each_pair's_order": {"agree": 6, "disagree": 0}, "mean_difference": 0.005, "mean_absolute_difference_as_percent_of_the_mean_size": 1.8, "mean_absolute_difference_in_changes_between_members_as_percent_of_their_mean_size": 1.6}, "BEEF-vdW against rev-vdW-DF2": {"on_each_member's_sign": {"agree": 3, "disagree": 0, "too_close_to_tell": 1}, "on_each_pair's_order": {"agree": 6, "disagree": 0}, "mean_difference": 0.08, "mean_absolute_difference_as_percent_of_the_mean_size": 9.4, "mean_absolute_difference_in_changes_between_members_as_percent_of_their_mean_size": 4.7}}}]}